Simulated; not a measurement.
{"material": "I4/mcm Pt₃Ge(101) on Pnma Sr₂Sn(100)", "family": "metals on semiconductors and insulators", "design": {"substrate": "Sr2Sn", "film": "Pt3Ge", "fit": 1}, "method": "One abrupt interface between two stoichiometric slabs in vacuum, at 0 K, with the film strained to the substrate. Indices are on the axes of each space group's standard setting. Each crystal was relaxed beforehand in r²SCAN+rVV10 in VASP. The learned potential PET-MAD ranked its faces and endings, and with D3 chose the arrangement, and but for magnetic metals and some other magnets set the film's thinning and inner displacements and each slab's far face, which DFT holds as they are. r²SCAN+rVV10 in our DFT code (PAW, 480 eV, dipole correction) relaxed up to 6 Å on each side of the interface, and the same atoms of each slab alone, for up to three pairs of endings. The values are those of the pair with the highest work of separation less the cost of its two cuts, which is the potential's less what the bare slabs gain in DFT. Band edges are those of the unstrained bulk crystals in HSE06, plus any spin–orbit shift from r²SCAN in VASP, lined up by the atoms' potentials in each slab's middle, and followed to the interface along any field there.", "check_against_measurements": {"summary": "The barriers were compared with published measurements on 249 pairs, whatever face was measured and with a pair's two barriers related by its measured gap, and were 0.45 eV off for electrons and 0.53 for holes (root mean square), with the largest misses on wide gaps. Their differences between two substrates under one metal beat predicting none, though for electrons only narrowly without the gaps of over 5 eV, but those between two metals on one substrate didn't: they were 0.44 eV off against 0.38, though 70% of those measured at 0.2 eV or more had the right sign. The works were compared with those of 62 pairs, mostly from liquid drops on ceramics or glass and then raised by 28% (the median by which the solid metals' calculated surface energies exceed their liquids' measured surface tensions), and were 0.76 J/m² too high on average, most of all on nitrides, SiC and diamond, and their differences were worse than predicting none (1.04 against 0.54 J/m²). The dipole is unchecked. Where two metals' barriers were calculated to differ by 0.65 eV or more, the measured difference was typically a third of that, so a ranking of metals is the calculation's, and may not hold in real contacts. The 25 electron barriers that were calculated at 0.6 eV or less, with 1.5 eV or more for holes, were 0.5 eV too low on average. About a fifth of the library was added after this comparison: most of its magnets, ordered alloys and semimetals, every crystal of over 24 atoms, and those with Pr, Nd or a noble gas. Eleven electron barriers with those metals, seven of them Cr's, were then 0.77 eV off, or 0.43 without Cr on BN, which was 2.2 eV too low. Three more were stopped unfinished.", "properties": {"electron barrier": {"bar": "missed, with an error in a change of substrate of 0.63 eV, against a bar of 0.40 and 1.31 for predicting no change", "least_change_taken_as_resolved": "0.65 eV"}, "hole barrier": {"bar": "missed, with an error in a change of substrate of 0.80 eV, against a bar of 0.40 and 1.71 for predicting no change", "least_change_taken_as_resolved": "0.8 eV"}}, "failed": {"a barrier's change between two metals on one substrate": "an error of 0.44 eV, against a bar of 0.40 and 0.38 for predicting no change", "work of separation": "an error in a change of 1.04 J/m², against a bar of 0.45 and 0.54 for predicting no change"}}, "known_limit": "Against measurements of liquid metals on crystals with a gap, this method's works of separation did worse than predicting no change. They are those of ideal, clean faces, and can be many times the measured ones, above all on diamond, SiC and nitrides.", "warnings": ["Nothing tests how far the two crystals would react in time, or whether this interface could be grown. Other faces, endings or oxygen contents can give very different values."], "caution": "Some of these results are doubtful; see the notes after them.", "substrate": {"formula": "Sr2Sn", "space_group": "Pnma", "lattice_lengths_A": [8.388, 5.35, 10.078], "face": "(100)", "cells_in_the_ending": 1, "outer_planes_before_relaxing": "Sr, Sr at 1.1 Å, Sn₂ at 1.9 Å, Sr at 2.7 Å", "on_the_relaxed_bare_face": "each element's outermost atom lies at a depth of 0.0 Å for Sr and 1.3 Å for Sn", "hse06_gap_eV": 0.53, "r2scan_rvv10_gap_without_spin_orbit_coupling_eV": 0.47, "spin_orbit_coupling_included": true, "bare_ionisation_energy_eV": 2.36, "bare_electron_affinity_eV": 1.83}, "film": {"formula": "Pt3Ge", "space_group": "I4/mcm", "lattice_lengths_A": [5.519, 5.519, 7.98], "face": "(101)", "cells_in_the_ending": 1, "outer_planes_before_relaxing": "Pt₂Ge, Pt at 0.5 Å, Pt₂Ge at 2.4 Å, Pt at 2.8 Å", "on_the_relaxed_bare_face": "each element's outermost atom lies at a depth of 0.0 Å for Ge and 0.0 Å for Pt", "note": "The lattice lengths are the unstrained crystal's, and the bare levels the strained film's.", "bare_work_function_eV": 5.35}, "fit": "2 cells of Pt₃Ge(101) on 1 of Sr₂Sn(100), with [010] along [010], in 53.9 Å² and 84 atoms; the film is strained by +3.9% and −3.0% in the plane and −0.1% along its normal", "values": {"electron_barrier_eV": 0.52, "hole_barrier_eV": 0.01, "work_of_separation_J_per_m2": 2.05, "shortest_distance_across_A": 2.87, "interface_dipole_eV": 3.0}, "standard_errors": {"electron_barrier_eV": 0.2, "hole_barrier_eV": 0.2, "interface_dipole_eV": 0.2}, "definitions": {"electron_barrier_eV": "The substrate's conduction edge less the Fermi level.", "hole_barrier_eV": "The Fermi level less the substrate's valence edge.", "work_of_separation_J_per_m2": "The energy to part the interface into two relaxed slabs, with the film still strained.", "shortest_distance_across_A": "The shortest distance between an atom of the substrate and one of the film.", "interface_dipole_eV": "How far joining raises the film's levels against the substrate's, from where a common vacuum level puts them.", "standard_errors": "Rough allowances for tied endings, a field in a slab, charge in r²SCAN's bands or a semimetal's gap on the k-mesh. They aren't statistical, and leave out the method's own error."}, "search": ["the learned potential PET-MAD, with D3's dispersion, relaxed 32 placings, and has a work of separation of 2.03 J/m² for this one", "Sr₂Sn ends, before relaxing and in one cell of its face, in Sr, Sr at 1.1 Å, Sn₂ at 1.9 Å, Sr at 2.7 Å", "Pt₃Ge ends, before relaxing and in one cell of its face, in Pt₂Ge, Pt at 0.5 Å, Pt₂Ge at 2.4 Å, Pt at 2.8 Å"], "other_endings": [], "bonding": "shortest distance across 2.87 Å (Pt–Sn, the film's atom first); contacts within 1.17 times their covalent radii and 0.7 Å of both atoms' shortest: Pt–Sn 3.7 per nm² at 2.87–2.90 Å, Pt–Sr 18.5 per nm² at 2.90–3.42 Å, Ge–Sr 5.6 per nm² at 3.03–3.42 Å", "structure": {"cell_A": [[5.35, 0.0, 0.0], [0.0, 10.078, 0.0], [0.0, 0.0, 51.2]], "symbols": "Sr Sr Sn Sn Sr Sr Sr Sr Sn Sn Sr Sr Sr Sr Sn Sn Sr Sr Sr Sr Sn Sn Sr Sr Sr Sr Sn Sn Sr Sr Sr Sr Sn Sn Sr Sr Pt Pt Ge Pt Pt Pt Ge Pt Pt Pt Ge Pt Pt Pt Ge Pt Pt Pt Ge Pt Pt Pt Ge Pt Pt Pt Ge Pt Pt Pt Ge Pt Pt Pt Ge Pt Pt Pt Ge Pt Pt Pt Ge Pt Pt Pt Ge Pt", "substrate_atoms": 36, "positions_from_the_learned_potential_A": [[1.34, 8.2, 6.84], [1.34, 4.12, 7.32], [4.02, 6.24, 8.11], [1.34, 1.13, 8.56], [4.02, 9.5, 9.28], [4.02, 3.24, 10.25], [1.35, 6.86, 10.7], [1.34, 0.74, 11.87], [4.01, 9.0, 12.64], [1.34, 3.96, 12.66], [4.01, 5.78, 13.44], [4.01, 1.82, 14.57], [1.34, 8.25, 14.93], [1.34, 4.3, 16.06], [4.01, 6.12, 16.84], [1.34, 1.08, 16.86], [4.01, 9.33, 17.64], [4.01, 3.21, 18.77], [1.34, 6.86, 19.12], [1.34, 0.74, 20.26], [4.01, 9.0, 21.03], [1.34, 3.96, 21.05], [4.01, 5.78, 21.83], [4.01, 1.82, 22.96], [1.34, 8.25, 23.32], [1.34, 4.3, 24.45], [4.01, 6.12, 25.23], [1.34, 1.08, 25.25], [4.0, 9.32, 26.27], [4.01, 3.03, 26.97], [1.32, 6.61, 27.66], [1.34, 9.58, 30.4], [4.01, 8.34, 29.36], [1.35, 3.39, 29.26], [3.96, 5.25, 30.4], [4.09, 1.75, 30.41], [4.58, 5.19, 44.26], [0.08, 8.13, 44.07], [2.97, 8.05, 44.36], [1.82, 5.89, 43.95], [3.83, 6.98, 42.17], [0.27, 4.72, 41.78], [2.92, 4.64, 42.08], [1.23, 7.4, 41.57], [4.63, 8.63, 39.95], [2.97, 6.24, 39.65], [0.17, 6.25, 39.64], [1.93, 8.93, 39.34], [1.25, 5.19, 37.68], [0.23, 7.83, 37.48], [3.15, 7.76, 37.58], [3.92, 5.36, 36.98], [2.04, 6.98, 35.6], [0.37, 4.6, 34.99], [2.89, 4.65, 34.87], [4.75, 7.31, 34.92], [1.37, 8.38, 33.17], [3.15, 6.25, 32.99], [0.46, 6.06, 32.92], [3.92, 8.95, 32.2], [1.91, 0.15, 44.26], [2.76, 3.09, 44.07], [0.29, 3.01, 44.36], [4.5, 0.85, 43.95], [1.15, 1.94, 42.17], [2.94, 9.76, 41.78], [0.24, 9.68, 42.08], [3.91, 2.36, 41.57], [1.96, 3.59, 39.95], [0.29, 1.2, 39.65], [2.85, 1.21, 39.64], [4.61, 3.89, 39.34], [3.92, 0.15, 37.68], [2.9, 2.79, 37.49], [0.45, 2.73, 37.55], [1.22, 0.34, 36.99], [4.69, 1.98, 35.54], [3.07, 9.59, 35.1], [0.18, 9.69, 34.91], [2.02, 2.33, 34.96], [3.97, 3.3, 33.07], [0.45, 1.15, 32.93], [2.92, 0.95, 33.1], [1.14, 3.84, 32.09]], "relaxed_positions_A": [[1.34, 8.2, 6.84], [1.34, 4.12, 7.32], [4.02, 6.24, 8.11], [1.34, 1.13, 8.56], [4.02, 9.5, 9.28], [4.02, 3.24, 10.25], [1.35, 6.86, 10.7], [1.34, 0.74, 11.87], [4.01, 9.0, 12.64], [1.34, 3.96, 12.66], [4.01, 5.78, 13.44], [4.01, 1.82, 14.57], [1.34, 8.25, 14.93], [1.34, 4.3, 16.06], [4.01, 6.12, 16.84], [1.34, 1.08, 16.86], [4.01, 9.33, 17.64], [4.01, 3.21, 18.77], [1.34, 6.86, 19.12], [1.34, 0.74, 20.26], [4.01, 9.0, 21.03], [1.34, 3.96, 21.05], [4.01, 5.78, 21.83], [4.01, 1.82, 22.96], [1.34, 8.25, 23.32], [1.34, 4.3, 24.45], [4.01, 6.12, 25.23], [1.34, 1.08, 25.25], [4.01, 9.33, 26.3], [4.02, 3.06, 26.96], [1.35, 6.61, 27.65], [1.36, 9.53, 30.41], [4.04, 8.28, 29.41], [1.38, 3.38, 29.35], [4.02, 5.2, 30.39], [4.1, 1.68, 30.38], [4.57, 5.2, 44.22], [0.07, 8.14, 44.03], [2.96, 8.06, 44.32], [1.81, 5.9, 43.91], [3.82, 6.99, 42.14], [0.25, 4.73, 41.74], [2.91, 4.65, 42.04], [1.22, 7.41, 41.53], [4.62, 8.64, 39.91], [2.96, 6.25, 39.61], [0.16, 6.26, 39.6], [1.92, 8.94, 39.3], [1.24, 5.2, 37.64], [0.22, 7.85, 37.42], [3.12, 7.79, 37.52], [3.91, 5.41, 36.99], [2.01, 6.95, 35.54], [0.33, 4.58, 35.0], [2.91, 4.62, 34.88], [4.7, 7.28, 34.87], [1.37, 8.37, 33.16], [3.1, 6.21, 32.95], [0.46, 6.04, 32.92], [3.95, 8.89, 32.24], [1.9, 0.16, 44.22], [2.75, 3.1, 44.03], [0.28, 3.02, 44.32], [4.49, 0.86, 43.91], [1.14, 1.95, 42.14], [2.93, 9.77, 41.74], [0.23, 9.69, 42.04], [3.9, 2.37, 41.53], [1.95, 3.6, 39.91], [0.28, 1.21, 39.61], [2.84, 1.22, 39.6], [4.6, 3.9, 39.3], [3.91, 0.16, 37.64], [2.89, 2.81, 37.43], [0.42, 2.77, 37.49], [1.22, 0.39, 36.98], [4.67, 1.95, 35.49], [3.05, 9.58, 35.08], [0.18, 9.64, 34.92], [1.99, 2.32, 34.9], [3.97, 3.28, 33.02], [0.43, 1.12, 32.9], [2.93, 0.92, 33.07], [1.21, 3.78, 32.19]], "largest_force_eV_per_A": 0.019}, "notes_on_the_results": {"warnings": ["The Fermi level has reached r²SCAN's own valence band, whose carriers hold it back, so the barriers are less sure. The edges are read just behind the relaxed atoms.", "The joined cell has rearranged, moving an atom of Sr in Sr₂Sn by 2.2 Å, and another search could end elsewhere."]}, "run_times": ["structure search with the learned potential PET-MAD and D3 (84 atoms): 233 s on 16 vCPUs (AMD EPYC).", "r²SCAN+rVV10 potentials and edges of a bulk crystal in our DFT code (12 atoms): 5 s on 16 vCPUs (AMD EPYC).", "HSE06 band edges of a bulk crystal in our DFT code (12 atoms): 15 s on 16 vCPUs (Intel Xeon).", "r²SCAN+rVV10 relaxation of a slab in our DFT code, 3 runs (36 to 84 atoms): 44 to 359 s each on 16 vCPUs (AMD EPYC, Intel Xeon).", "r²SCAN+rVV10 single point of a slab in our DFT code, 3 runs (36 to 84 atoms): 67 to 397 s each on 16 vCPUs (AMD EPYC)."]}